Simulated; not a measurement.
{"formula": "RaSn3Br8", "space_group": "R-3m", "property": "band gap", "method": {"name": "HSE06, without phonons or spin–orbit coupling, but for the values that name the coupling", "program": "dft", "known_error": "In our tests on 31 oxides and halides of Zn, Cd, Ga, In, Ge, Sn or Sb, HSE06's gap was nearly always narrower than the measured one, by 0.55 eV on average."}, "notes": ["The change that spin–orbit coupling makes to the gap is from HSE06 made self-consistent with it.", "Coordinates of k are in the reciprocal axes of the conventional cell.", "The remaining notes are on the crystal's structure and ground state.", "Nearly all the compounds of Ra from which the hull is built are copies of like elements' compounds, so a missing competing phase is likelier than usual."], "structure": {"cell": {"a": 9.325, "c": 16.997}, "sites": [["Ra", "3a", 0, 0, 0], ["Sn", "9e", 0.5, 0, 0], ["Br", "6c", 0, 0, 0.24], ["Br", "18h", 0.1525, 0.8475, 0.5803]], "relaxed_in": "r²SCAN+rVV10", "starting_structure": "a guess, made by putting other elements into another crystal's structure, with its cell estimated from like compounds, by learned potentials and a fit to DFT's volumes"}, "values": {"band_gap_eV": 2.66, "gap_type": "indirect", "valence_top_at": "zone-boundary point k = (0, 0.5, 1)", "conduction_bottom_at": "Γ", "least_direct_gap_eV": 2.97, "least_direct_gap_at": "zone-boundary point k = (0, 0, 1.5)", "band_gap_with_spin_orbit_eV": 2.59, "least_direct_gap_with_spin_orbit_eV": 2.9}, "ground_state": {"method": "r²SCAN+rVV10", "program": "dft", "energy_above_hull_meV_per_atom": 90, "band_gap_eV": 2.15, "band_gap_with_spin_orbit_eV": 2.09, "magnetic_order": "none"}, "run_times": {"this_property": ["HSE06 single point with band energies (12 atoms, 3×3×3 k-mesh, bands at 4 k-points): 29 s on 32 vCPUs (Intel Xeon).", "HSE06 single point with band energies (12 atoms, 9 k-points, bands at 2 k-points): 24 s on 16 vCPUs (Intel Xeon).", "HSE06+SOC single point with band energies (12 atoms, 9 k-points, bands at 2 k-points): 3.7 min on 32 vCPUs (Intel Xeon).", "Together these used 2.4 vCPU-hours."]}}